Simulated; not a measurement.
{"material": "R3m InSe(0001) on P-4m2 AlInAs₂(100) [zincblende (110)]", "family": "junctions of semiconductors and insulators", "design": {"substrate": "AlInAs2", "film": "InSe R3m", "fit": 1}, "method": "One abrupt interface between two stoichiometric slabs in vacuum, at 0 K, with the film strained to the substrate. Indices are on the axes of each space group's standard setting. Each crystal was relaxed beforehand in r²SCAN+rVV10 in VASP. The learned potential PET-MAD ranked its faces and endings, and with D3 chose the arrangement, and but for magnetic metals and some other magnets set the film's thinning and inner displacements and each slab's far face, which DFT holds as they are. r²SCAN+rVV10 in our DFT code (PAW, 480 eV, dipole correction) relaxed up to 6 Å on each side of the interface, and the same atoms of each slab alone, for up to three pairs of endings. The values are those of the pair with the highest work of separation less the cost of its two cuts, which is the potential's less what the bare slabs gain in DFT. Band edges are those of the unstrained bulk crystals in HSE06, plus any spin–orbit shift from r²SCAN in VASP, lined up by the atoms' potentials in each slab's middle, and followed to the interface along any field there.", "check_against_measurements": {"summary": "The valence offsets were compared with published measurements on 103 pairs, whatever face was measured, and the conduction offsets on 40, many of them derived from measured gaps. They were 0.91 and 0.93 eV off (root mean square). Half of the valence offsets were within 0.38 eV, but 19 missed by over 1 eV, and the worst by 3.9 eV. Sorted afterwards, those with a face that is said to be made neutral by a partly filled plane, or with a warning of a field, did no better than predicting no change, and those with a gap of over 6 eV were about 1.2 eV off. The work and the dipole are unchecked. About a fifth of the library was added after this comparison: most of its magnets, ordered alloys and semimetals, every crystal of over 24 atoms, and those with Pr, Nd or a noble gas.", "properties": {"valence offset": {"bar": "missed, with a mean error in a change of 0.92 eV, against a bar of 0.35 and 1.76 for predicting no change", "least_change_taken_as_resolved": "0.95 eV"}, "conduction offset": {"bar": "missed, with a mean error in a change of 0.70 eV, against a bar of 0.35 and 1.42 for predicting no change", "least_change_taken_as_resolved": "0.95 eV"}}}, "known_limit": "Our DFT code often warns that a k-mesh, which is shifted off Γ, lacks the crystal's symmetry. For 107 bulk crystals with that warning, the HSE06 gaps were within 0.1 eV of VASP's. Its effect on the slabs is untested.", "warnings": ["Under this face, AlInAs₂'s ordered cell has planes with unlike shares of In and Al, where a random alloy's are alike. So its bare levels and the values belong to this ordering and ending, and needn't be the alloy's.", "AlInAs₂ is a small ordered cell, which stands for a crystal whose mixed atoms are usually disordered. Its gap and band edges may differ from a random one's by a few tenths of an eV.", "Nothing tests how far the two crystals would react in time, or whether this interface could be grown. Other faces, endings or oxygen contents can give very different values."], "substrate": {"formula": "AlInAs2", "space_group": "P-4m2", "lattice_lengths_A": [4.14, 4.14, 5.898], "face": "(100)", "cells_in_the_ending": 1, "outer_planes_before_relaxing": "InAs, AlAs at 2.1 Å", "on_the_relaxed_bare_face": "each element's outermost atom lies at a depth of 0.0 Å for As, 0.7 Å for In and 2.2 Å for Al", "hse06_gap_eV": 1.4, "r2scan_rvv10_gap_without_spin_orbit_coupling_eV": 1.22, "spin_orbit_coupling_included": true, "bare_ionisation_energy_eV": 5.33, "bare_electron_affinity_eV": 3.93}, "film": {"formula": "InSe", "space_group": "R3m", "lattice_lengths_A": [4.022, 4.022, 25.297], "face": "(0001)", "cells_in_the_ending": 1, "outer_planes_before_relaxing": "Se, In at 1.3 Å", "on_the_relaxed_bare_face": "each element's outermost atom lies at a depth of 0.0 Å for Se and 1.2 Å for In", "note": "The lattice lengths are the unstrained crystal's, and the bare levels the strained film's.", "hse06_gap_eV": 1.12, "r2scan_rvv10_gap_without_spin_orbit_coupling_eV": 0.8, "spin_orbit_coupling_included": true, "bare_ionisation_energy_eV": 5.71, "bare_electron_affinity_eV": 4.59}, "fit": "10 cells of InSe(0001) on 6 of AlInAs₂(100), with [10-10] along [011], in 146.5 Å² and 264 atoms; the film is strained by +3.5% and +1.1% in the plane and −1.4% along its normal", "values": {"valence_offset_eV": -0.4, "conduction_offset_eV": -0.67, "work_of_separation_J_per_m2": 0.2, "shortest_distance_across_A": 3.43, "interface_dipole_eV": -0.02, "alignment": "staggered (type II), with the lower conduction edge in InSe and the higher valence edge in AlInAs₂"}, "standard_errors": {"work_of_separation_J_per_m2": 0.01, "valence_offset_eV": 0.07, "conduction_offset_eV": 0.07, "interface_dipole_eV": 0.02, "shortest_distance_across_A": 0.02}, "definitions": {"valence_offset_eV": "The film's valence edge less the substrate's.", "conduction_offset_eV": "The film's conduction edge less the substrate's.", "work_of_separation_J_per_m2": "The energy to part the interface into two relaxed slabs, with the film still strained.", "shortest_distance_across_A": "The shortest distance between an atom of the substrate and one of the film.", "interface_dipole_eV": "How far joining raises the film's levels against the substrate's, from where a common vacuum level puts them.", "standard_errors": "Rough allowances for tied endings, a field in a slab, charge in r²SCAN's bands or a semimetal's gap on the k-mesh. They aren't statistical, and leave out the method's own error."}, "search": ["the learned potential PET-MAD, with D3's dispersion, relaxed 32 placings of 2 pairs of endings, and has a work of separation of 0.18 J/m² for this one", "AlInAs₂ ends, before relaxing and in one cell of its face, in InAs, AlAs at 2.1 Å", "InSe ends, before relaxing and in one cell of its face, in Se, In at 1.3 Å", "AlInAs₂'s indices are on its ordered cell's axes, and its (100) is the (110) face of its parent zincblende"], "other_endings": ["in the same DFT with AlInAs₂ ending in AlAs, InAs at 2.1 Å, which ranks 0.01 J/m² behind: valence offset −0.26 eV, conduction offset −0.53 eV, dipole +0.01 eV and work of separation 0.18 J/m², with a bare ionisation energy of 5.44 eV for AlInAs₂ and Se–As nearest across (its joined cell's furthest atom, of Al, moved 0.61 Å)", "another pair of endings ties with the first, in this ranking or in the potential's alone, so its values could have come first"], "bonding": "shortest distance across 3.43 Å (Se–As, the film's atom first); contacts within 1.17 times their covalent radii and 0.7 Å of both atoms' shortest: none", "structure": {"cell_A": [[4.14, 5.898, 0.0], [-16.559, 11.796, 0.0], [0.0, 0.0, 61.44]], "symbols": "Al As In As Al As In As Al As In As Al As In As Al As In As Al As In As Al As In As Al As In As Al As In As Al As In As Al As In As Al As In As Al As In As Al As In As Al As In As Al As In As Al As In As Al As In As Al As In As Al As In As Al As In As Al As In As Al As In As Al As In As Al As In As Al As In As Al As In As Al As In As Al As In As Al As In As Al As In As Al As In As Al As In As Al As In As Al As In As Al As In As Se In In Se Se In In Se Se In In Se Se In In Se Se In In Se Se In In Se Se In In Se Se In In Se Se In In Se Se In In Se Se In In Se Se In In Se Se In In Se Se In In Se Se In In Se Se In In Se Se In In Se Se In In Se Se In In Se Se In In Se Se In In Se Se In In Se Se In In Se Se In In Se Se In In Se Se In In Se Se In In Se Se In In Se Se In In Se Se In In Se", "substrate_atoms": 144, "positions_from_the_learned_potential_A": [[-10.35, 14.35, 7.33], [-12.42, 13.27, 6.58], [-12.42, 11.83, 8.81], [-10.35, 16.12, 8.99], [-10.35, 14.73, 11.04], [-12.42, 13.37, 10.98], [-12.42, 11.8, 13.08], [-10.35, 16.09, 13.08], [-10.35, 14.75, 15.15], [-12.42, 13.4, 15.15], [-12.42, 11.8, 17.22], [-10.35, 16.09, 17.22], [-10.35, 14.75, 19.29], [-12.42, 13.4, 19.29], [-12.42, 11.8, 21.36], [-10.35, 16.09, 21.36], [-10.35, 14.75, 23.43], [-12.42, 13.4, 23.43], [-12.41, 11.79, 25.48], [-10.34, 16.08, 25.49], [-10.33, 14.76, 27.59], [-12.41, 13.41, 27.58], [-12.39, 11.38, 29.19], [-10.33, 15.87, 29.77], [-6.21, 8.45, 7.33], [-8.28, 7.37, 6.58], [-8.28, 5.93, 8.81], [-6.21, 10.22, 8.99], [-6.21, 8.83, 11.04], [-8.28, 7.47, 10.98], [-8.28, 5.9, 13.08], [-6.21, 10.2, 13.08], [-6.21, 8.85, 15.15], [-8.28, 7.5, 15.15], [-8.28, 5.9, 17.22], [-6.21, 10.2, 17.22], [-6.21, 8.85, 19.29], [-8.28, 7.5, 19.29], [-8.28, 5.9, 21.36], [-6.21, 10.2, 21.36], [-6.21, 8.85, 23.43], [-8.28, 7.5, 23.43], [-4.14, 11.79, 25.49], [-6.2, 10.16, 25.51], [-6.21, 8.86, 27.64], [-8.28, 7.51, 27.58], [-4.15, 11.39, 29.2], [-6.2, 9.98, 29.82], [-10.35, 8.45, 7.33], [-8.28, 13.27, 6.58], [-8.28, 11.83, 8.81], [-10.35, 10.22, 8.99], [-10.35, 8.83, 11.04], [-8.28, 13.37, 10.98], [-8.28, 11.8, 13.08], [-10.35, 10.2, 13.08], [-10.35, 8.85, 15.15], [-8.28, 13.4, 15.15], [-8.28, 11.8, 17.22], [-10.35, 10.2, 17.22], [-10.35, 8.85, 19.29], [-8.28, 13.4, 19.29], [-8.28, 11.8, 21.36], [-10.35, 10.2, 21.36], [-10.35, 8.85, 23.43], [-8.28, 13.4, 23.43], [-8.27, 11.78, 25.48], [-10.34, 10.17, 25.51], [-10.35, 8.86, 27.65], [-8.27, 13.39, 27.57], [-8.27, 11.38, 29.2], [-10.34, 9.98, 29.84], [-2.07, 8.45, 7.33], [-4.14, 7.37, 6.58], [-4.14, 5.93, 8.81], [-2.07, 10.22, 8.99], [-2.07, 8.83, 11.04], [-4.14, 7.47, 10.98], [-4.14, 5.9, 13.08], [-2.07, 10.2, 13.08], [-2.07, 8.85, 15.15], [-4.14, 7.5, 15.15], [-4.14, 5.9, 17.22], [-2.07, 10.2, 17.22], [-2.07, 8.85, 19.29], [-4.14, 7.5, 19.29], [-4.14, 5.9, 21.36], [-2.07, 10.2, 21.36], [-2.07, 8.85, 23.43], [-4.14, 7.5, 23.43], [-4.14, 5.89, 25.48], [-2.07, 10.17, 25.51], [-2.09, 8.86, 27.63], [-4.15, 7.49, 27.58], [-4.17, 5.47, 29.21], [-2.1, 9.98, 29.82], [-14.49, 14.35, 7.33], [-0.0, 1.47, 6.58], [0.0, 0.03, 8.81], [2.07, 4.32, 8.99], [-14.49, 14.73, 11.04], [-0.0, 1.58, 10.98], [0.0, 0.0, 13.08], [2.07, 4.3, 13.08], [2.07, 2.95, 15.15], [0.0, 1.6, 15.15], [0.0, 0.0, 17.22], [2.07, 4.3, 17.22], [2.07, 2.95, 19.29], [0.0, 1.6, 19.29], [0.0, 0.0, 21.36], [2.07, 4.3, 21.36], [2.07, 2.95, 23.43], [0.0, 1.6, 23.43], [-12.42, 17.69, 25.48], [2.07, 4.27, 25.5], [2.08, 2.97, 27.63], [0.0, 1.62, 27.57], [-12.4, 17.27, 29.17], [2.07, 4.11, 29.81], [-2.07, 2.56, 7.33], [-0.0, 7.37, 6.58], [0.0, 5.93, 8.81], [-2.07, 4.32, 8.99], [-2.07, 2.93, 11.04], [-0.0, 7.47, 10.98], [-0.0, 5.9, 13.08], [-2.07, 4.3, 13.08], [-2.07, 2.95, 15.15], [0.0, 7.5, 15.15], [-0.0, 5.9, 17.22], [-2.07, 4.3, 17.22], [-2.07, 2.95, 19.29], [0.0, 7.5, 19.29], [-0.0, 5.9, 21.36], [-2.07, 4.3, 21.36], [-2.07, 2.95, 23.43], [0.0, 7.5, 23.43], [-0.0, 5.88, 25.48], [-2.07, 4.27, 25.5], [-2.09, 2.94, 27.61], [-0.03, 7.49, 27.58], [-0.02, 5.46, 29.18], [-2.1, 4.05, 29.79], [-2.35, 7.23, 54.86], [-3.31, 9.41, 53.64], [-3.3, 9.41, 50.84], [-2.77, 3.11, 49.62], [-3.31, 9.4, 46.54], [-0.95, 9.22, 45.32], [-0.96, 9.21, 42.53], [-3.32, 9.4, 41.31], [-0.97, 9.2, 38.23], [-6.06, 5.49, 37.01], [-5.63, 9.6, 34.16], [-0.91, 9.21, 33.03], [0.96, 4.87, 54.86], [0.01, 7.05, 53.64], [0.01, 7.05, 50.84], [-16.01, 12.54, 49.62], [-0.0, 7.04, 46.54], [2.36, 6.86, 45.32], [2.36, 6.85, 42.53], [-0.01, 7.04, 41.31], [2.35, 6.85, 38.23], [-2.74, 3.12, 37.02], [-2.31, 7.28, 34.24], [2.37, 6.84, 32.95], [-2.77, 3.11, 54.86], [-3.72, 5.28, 53.64], [-3.72, 5.28, 50.84], [0.96, 4.87, 49.62], [-3.73, 5.27, 46.54], [-1.37, 5.09, 45.32], [-1.37, 5.08, 42.53], [-3.73, 5.27, 41.31], [-1.38, 5.08, 38.23], [-2.34, 7.25, 37.03], [-6.03, 5.5, 34.19], [-1.33, 5.12, 33.05], [-12.29, 14.31, 54.86], [-13.24, 16.49, 53.64], [-13.24, 16.49, 50.84], [-12.7, 10.18, 49.62], [-13.25, 16.48, 46.54], [-10.89, 16.29, 45.32], [-10.89, 16.29, 42.53], [-13.25, 16.47, 41.31], [-10.9, 16.28, 38.23], [-16.0, 12.56, 37.05], [1.03, 4.9, 34.23], [-10.96, 16.28, 33.1], [-16.02, 12.54, 54.86], [-0.41, 2.92, 53.64], [-0.4, 2.92, 50.84], [-12.29, 14.31, 49.62], [-0.41, 2.91, 46.54], [-14.61, 14.53, 45.32], [-14.62, 14.52, 42.53], [-0.42, 2.91, 41.31], [-14.63, 14.51, 38.23], [0.99, 4.89, 37.02], [-2.69, 3.12, 34.22], [-14.64, 14.47, 33.05], [-8.98, 11.95, 54.86], [-9.93, 14.13, 53.64], [-9.93, 14.13, 50.84], [-9.39, 7.82, 49.62], [-9.94, 14.12, 46.54], [-7.58, 13.94, 45.32], [-7.58, 13.93, 42.53], [-9.94, 14.12, 41.31], [-7.59, 13.92, 38.23], [-12.67, 10.2, 37.01], [-12.29, 14.28, 34.26], [-7.63, 13.89, 32.94], [-12.7, 10.18, 54.86], [-13.66, 12.36, 53.64], [-13.65, 12.36, 50.84], [-8.98, 11.95, 49.62], [-13.66, 12.35, 46.54], [-11.3, 12.17, 45.32], [-11.31, 12.16, 42.53], [-13.67, 12.35, 41.31], [-11.32, 12.15, 38.23], [-12.27, 14.32, 37.03], [0.53, 0.77, 34.29], [-11.36, 12.15, 32.95], [-5.67, 9.59, 54.86], [-6.62, 11.77, 53.64], [-6.61, 11.77, 50.84], [-6.08, 5.46, 49.62], [-6.62, 11.76, 46.54], [-4.26, 11.58, 45.32], [-4.27, 11.57, 42.53], [-6.63, 11.76, 41.31], [-4.28, 11.56, 38.23], [-9.37, 7.84, 37.01], [-8.99, 11.97, 34.21], [-4.26, 11.58, 32.95], [-9.39, 7.82, 54.86], [-10.34, 10.0, 53.64], [-10.34, 10.0, 50.84], [-5.66, 9.59, 49.62], [-10.35, 9.99, 46.54], [-7.99, 9.81, 45.32], [-7.99, 9.8, 42.53], [-10.36, 9.99, 41.31], [-8.0, 9.79, 38.23], [-8.96, 11.97, 37.02], [-12.69, 10.17, 34.2], [-8.03, 9.79, 33.0], [-6.08, 5.46, 54.86], [-7.03, 7.64, 53.64], [-7.03, 7.64, 50.84], [-2.35, 7.23, 49.62], [-7.04, 7.63, 46.54], [-4.68, 7.45, 45.32], [-4.68, 7.44, 42.53], [-7.04, 7.63, 41.31], [-4.69, 7.44, 38.23], [-5.64, 9.61, 36.99], [-9.41, 7.83, 34.2], [-4.64, 7.43, 32.93]], "relaxed_positions_A": [[-10.35, 14.35, 7.33], [-12.42, 13.27, 6.58], [-12.42, 11.83, 8.81], [-10.35, 16.12, 8.99], [-10.35, 14.73, 11.04], [-12.42, 13.37, 10.98], [-12.42, 11.8, 13.08], [-10.35, 16.09, 13.08], [-10.35, 14.75, 15.15], [-12.42, 13.4, 15.15], [-12.42, 11.8, 17.22], [-10.35, 16.09, 17.22], [-10.35, 14.75, 19.29], [-12.42, 13.4, 19.29], [-12.42, 11.8, 21.36], [-10.35, 16.09, 21.36], [-10.35, 14.75, 23.43], [-12.42, 13.4, 23.43], [-12.41, 11.8, 25.49], [-10.35, 16.08, 25.49], [-10.33, 14.77, 27.58], [-12.41, 13.41, 27.58], [-12.39, 11.4, 29.22], [-10.33, 15.88, 29.76], [-6.21, 8.45, 7.33], [-8.28, 7.37, 6.58], [-8.28, 5.93, 8.81], [-6.21, 10.22, 8.99], [-6.21, 8.83, 11.04], [-8.28, 7.47, 10.98], [-8.28, 5.9, 13.08], [-6.21, 10.2, 13.08], [-6.21, 8.85, 15.15], [-8.28, 7.5, 15.15], [-8.28, 5.9, 17.22], [-6.21, 10.2, 17.22], [-6.21, 8.85, 19.29], [-8.28, 7.5, 19.29], [-8.28, 5.9, 21.36], [-6.21, 10.2, 21.36], [-6.21, 8.85, 23.43], [-8.28, 7.5, 23.43], [-4.14, 11.8, 25.5], [-6.21, 10.17, 25.51], [-6.2, 8.87, 27.63], [-8.27, 7.51, 27.59], [-4.15, 11.41, 29.23], [-6.21, 9.99, 29.82], [-10.35, 8.45, 7.33], [-8.28, 13.27, 6.58], [-8.28, 11.83, 8.81], [-10.35, 10.22, 8.99], [-10.35, 8.83, 11.04], [-8.28, 13.37, 10.98], [-8.28, 11.8, 13.08], [-10.35, 10.2, 13.08], [-10.35, 8.85, 15.15], [-8.28, 13.4, 15.15], [-8.28, 11.8, 17.22], [-10.35, 10.2, 17.22], [-10.35, 8.85, 19.29], [-8.28, 13.4, 19.29], [-8.28, 11.8, 21.36], [-10.35, 10.2, 21.36], [-10.35, 8.85, 23.43], [-8.28, 13.4, 23.43], [-8.27, 11.79, 25.49], [-10.35, 10.17, 25.51], [-10.34, 8.87, 27.63], [-8.27, 13.4, 27.58], [-8.27, 11.39, 29.22], [-10.34, 9.98, 29.83], [-2.07, 8.45, 7.33], [-4.14, 7.37, 6.58], [-4.14, 5.93, 8.81], [-2.07, 10.22, 8.99], [-2.07, 8.83, 11.04], [-4.14, 7.47, 10.98], [-4.14, 5.9, 13.08], [-2.07, 10.2, 13.08], [-2.07, 8.85, 15.15], [-4.14, 7.5, 15.15], [-4.14, 5.9, 17.22], [-2.07, 10.2, 17.22], [-2.07, 8.85, 19.29], [-4.14, 7.5, 19.29], [-4.14, 5.9, 21.36], [-2.07, 10.2, 21.36], [-2.07, 8.85, 23.43], [-4.14, 7.5, 23.43], [-4.15, 5.89, 25.49], [-2.08, 10.18, 25.5], [-2.08, 8.87, 27.62], [-4.14, 7.5, 27.59], [-4.16, 5.49, 29.22], [-2.1, 9.99, 29.8], [-14.49, 14.35, 7.33], [-0.0, 1.47, 6.58], [0.0, 0.03, 8.81], [2.07, 4.32, 8.99], [-14.49, 14.73, 11.04], [-0.0, 1.58, 10.98], [0.0, 0.0, 13.08], [2.07, 4.3, 13.08], [2.07, 2.95, 15.15], [0.0, 1.6, 15.15], [0.0, 0.0, 17.22], [2.07, 4.3, 17.22], [2.07, 2.95, 19.29], [0.0, 1.6, 19.29], [0.0, 0.0, 21.36], [2.07, 4.3, 21.36], [2.07, 2.95, 23.43], [0.0, 1.6, 23.43], [-12.42, 17.69, 25.49], [2.07, 4.28, 25.5], [2.08, 2.98, 27.62], [0.0, 1.62, 27.58], [-12.4, 17.3, 29.19], [2.08, 4.12, 29.79], [-2.07, 2.56, 7.33], [-0.0, 7.37, 6.58], [0.0, 5.93, 8.81], [-2.07, 4.32, 8.99], [-2.07, 2.93, 11.04], [-0.0, 7.47, 10.98], [0.0, 5.9, 13.08], [-2.07, 4.3, 13.08], [-2.07, 2.95, 15.15], [0.0, 7.5, 15.15], [0.0, 5.9, 17.22], [-2.07, 4.3, 17.22], [-2.07, 2.95, 19.29], [0.0, 7.5, 19.29], [0.0, 5.9, 21.36], [-2.07, 4.3, 21.36], [-2.07, 2.95, 23.43], [0.0, 7.5, 23.43], [-0.01, 5.89, 25.49], [-2.08, 4.28, 25.5], [-2.09, 2.95, 27.6], [-0.02, 7.5, 27.58], [-0.03, 5.48, 29.2], [-2.09, 4.06, 29.79], [-2.35, 7.23, 54.85], [-3.3, 9.41, 53.63], [-3.3, 9.41, 50.84], [-2.76, 3.1, 49.62], [-3.31, 9.4, 46.54], [-0.95, 9.21, 45.32], [-0.95, 9.21, 42.53], [-3.32, 9.39, 41.31], [-0.96, 9.2, 38.23], [-6.05, 5.48, 37.0], [-5.64, 9.6, 34.17], [-0.92, 9.21, 33.03], [0.96, 4.87, 54.85], [0.01, 7.05, 53.63], [0.01, 7.05, 50.84], [-16.01, 12.54, 49.62], [0.0, 7.04, 46.54], [2.36, 6.86, 45.32], [2.36, 6.85, 42.53], [-0.0, 7.04, 41.31], [2.35, 6.84, 38.23], [-2.74, 3.12, 37.02], [-2.31, 7.28, 34.24], [2.37, 6.85, 32.98], [-2.77, 3.1, 54.85], [-3.72, 5.28, 53.63], [-3.71, 5.28, 50.84], [0.96, 4.87, 49.62], [-3.72, 5.27, 46.54], [-1.36, 5.09, 45.32], [-1.37, 5.08, 42.53], [-3.73, 5.27, 41.31], [-1.38, 5.07, 38.23], [-2.33, 7.25, 37.02], [-6.03, 5.5, 34.2], [-1.33, 5.11, 33.06], [-12.29, 14.31, 54.85], [-13.24, 16.49, 53.63], [-13.24, 16.48, 50.84], [-12.7, 10.18, 49.62], [-13.25, 16.48, 46.54], [-10.89, 16.29, 45.32], [-10.89, 16.29, 42.53], [-13.25, 16.47, 41.31], [-10.9, 16.28, 38.23], [-16.0, 12.56, 37.05], [1.03, 4.9, 34.24], [-10.95, 16.28, 33.1], [-16.01, 12.54, 54.85], [-0.41, 2.92, 53.63], [-0.4, 2.92, 50.84], [-12.29, 14.31, 49.62], [-0.41, 2.91, 46.54], [-14.61, 14.52, 45.32], [-14.62, 14.52, 42.53], [-0.42, 2.91, 41.31], [-14.63, 14.51, 38.23], [0.99, 4.89, 37.02], [-2.7, 3.12, 34.23], [-14.64, 14.48, 33.04], [-8.98, 11.95, 54.85], [-9.93, 14.13, 53.63], [-9.92, 14.12, 50.84], [-9.39, 7.82, 49.62], [-9.93, 14.12, 46.54], [-7.57, 13.93, 45.32], [-7.58, 13.93, 42.53], [-9.94, 14.11, 41.31], [-7.59, 13.92, 38.23], [-12.67, 10.2, 37.01], [-12.3, 14.29, 34.26], [-7.62, 13.9, 32.96], [-12.7, 10.18, 54.85], [-13.65, 12.36, 53.63], [-13.65, 12.35, 50.84], [-8.97, 11.95, 49.62], [-13.66, 12.35, 46.54], [-11.3, 12.16, 45.32], [-11.3, 12.16, 42.53], [-13.67, 12.34, 41.31], [-11.31, 12.15, 38.23], [-12.27, 14.32, 37.03], [0.54, 0.77, 34.29], [-11.35, 12.15, 32.97], [-5.66, 9.59, 54.85], [-6.62, 11.77, 53.63], [-6.61, 11.76, 50.84], [-6.08, 5.46, 49.62], [-6.62, 11.76, 46.54], [-4.26, 11.57, 45.32], [-4.27, 11.57, 42.53], [-6.63, 11.75, 41.31], [-4.28, 11.56, 38.23], [-9.37, 7.84, 37.01], [-8.98, 11.97, 34.21], [-4.26, 11.59, 32.97], [-9.39, 7.82, 54.85], [-10.34, 10.0, 53.63], [-10.34, 10.0, 50.84], [-5.66, 9.59, 49.62], [-10.35, 9.99, 46.54], [-7.99, 9.8, 45.32], [-7.99, 9.8, 42.53], [-10.35, 9.98, 41.31], [-8.0, 9.79, 38.23], [-8.96, 11.97, 37.01], [-12.69, 10.18, 34.21], [-8.03, 9.79, 33.01], [-6.08, 5.46, 54.85], [-7.03, 7.64, 53.63], [-7.03, 7.64, 50.84], [-2.35, 7.23, 49.62], [-7.04, 7.63, 46.54], [-4.68, 7.45, 45.32], [-4.68, 7.44, 42.53], [-7.04, 7.63, 41.31], [-4.69, 7.43, 38.23], [-5.64, 9.61, 36.99], [-9.4, 7.83, 34.21], [-4.65, 7.43, 32.95]], "largest_force_eV_per_A": 0.019}, "run_times": ["structure search with the learned potential PET-MAD and D3 (264 atoms): 383 s on 16 vCPUs (Intel Xeon).", "r²SCAN+rVV10 potentials and edges of a bulk crystal in our DFT code, 2 runs (4 atoms): 4 to 8 s each on 16 vCPUs (AMD EPYC, Intel Xeon).", "HSE06 band edges of a bulk crystal in our DFT code, 2 runs (4 atoms): 7 to 13 s each on 16 vCPUs (AMD EPYC).", "r²SCAN+rVV10 relaxation of a slab in our DFT code, 4 runs (120 to 264 atoms): 123 to 1,014 s each on 16 vCPUs (AMD EPYC, Intel Xeon).", "r²SCAN+rVV10 single point of a slab in our DFT code, 2 runs (264 atoms): 442 to 677 s each on 60 vCPUs (AMD EPYC, Intel Xeon).", "r²SCAN+rVV10 single point of a slab in our DFT code, 3 runs (120 to 144 atoms): 217 to 561 s each on 16 vCPUs (AMD EPYC, Intel Xeon).", "r²SCAN+rVV10 relaxation of a slab in our DFT code (264 atoms): 1,383 s on 60 vCPUs (Intel Xeon).", "r²SCAN+rVV10 relaxation of a slab in our DFT code, with no result as it stopped with an error, 2 runs: 228 to 410 s each on 16 vCPUs (Intel Xeon)."]}